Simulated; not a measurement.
{"formula": "KAg(NO3)4", "space_group": "P2_1/c", "property": "Bader charges", "method": {"name": "r²SCAN, with Bader's analysis of the density", "program": "our DFT code", "known_error": "In our tests on over 100 crystals, our DFT code's and VASP's mean charges of an element differed by 0.01 e in the median, and by about 0.3 e at most, in perchlorates, where our DFT code's match a calculation with all the electrons."}, "notes": ["Sites are numbered by element in the order of the structure's list, and are given only where an element's atoms differ by 0.05 e or more.", "A Bader charge is not an oxidation state: in a salt it's usually smaller, and in an alloy it also counts how the atoms share the space.", "Our own script averages the atoms' charges, and gives any maximum of the density on a bond between two like atoms of a non-metal or metalloid to those atoms.", "The remaining notes are on the crystal's structure and ground state.", "In our tests on oxides and fluorides of Cu or Ag that is beyond divalent, the gap in r²SCAN was typically 45 to 65% narrower than HSE06's, which may itself be too wide."], "structure": {"cell": {"a": 8.431, "b": 7.098, "c": 10.017, "beta": 120.19}, "sites": [["K", "2a", 0, 0, 0], ["Ag", "2d", 0.5, 0, 0.5], ["N", "4e", 0.1999, 0.2468, 0.3368], ["N", "4e", 0.3342, 0.6117, 0.1729], ["O", "4e", 0.0672, 0.1839, 0.7251], ["O", "4e", 0.2389, 0.7107, 0.2045], ["O", "4e", 0.2616, 0.2067, 0.9716], ["O", "4e", 0.2807, 0.1083, 0.3057], ["O", "4e", 0.3275, 0.6567, 0.0417], ["O", "4e", 0.4294, 0.0195, 0.7489]], "relaxed_in": "r²SCAN", "starting_structure": "a guess, made by putting other elements into another crystal's structure, and relaxing or resizing it with learned potentials"}, "values": {"mean_charges_e": {"K": 0.91, "Ag": 1.26, "N": 0.9, "O": -0.48}, "charges_of_unlike_sites_e": {"O1": -0.46, "O2": -0.47, "O3": -0.49, "O4": -0.52, "O5": -0.5, "O6": -0.46}, "mean_basin_volumes_Å3": {"K": 20.7, "Ag": 15.3, "N": 5.9, "O": 15.7}}, "ground_state": {"method": "r²SCAN", "program": "our DFT code", "energy_above_hull_meV_per_atom": 0, "magnetic_order": "none"}, "notes_on_the_results": {"notes": ["The basins leave out 4% of the cell, where the density is under 0.001 electrons per bohr³."]}, "run_times": {"this_property": ["Our DFT code, r²SCAN single point with Bader charges (36 atoms, 72 k-points): 25 s on 16 vCPUs (Intel Xeon)."]}}